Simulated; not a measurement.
{"series": "Wet etching by HF₂⁻, with 3 further water molecules: Si(OH)₃ bound to a glass's dopant through O", "what_changes": "the group that leaves", "about": "These values are gathered from the members' own records, and the series may have further members that aren't given here. A pair of members is compared in the methods that have both. The methods disagree on it if two put it in opposite orders, each by more than any stated margin, and it's otherwise too close to tell if one is within that margin. Signs are counted likewise. A percentage is null where the mean size is within the margin. Agreement between methods doesn't show that they're right.", "quantities": [{"quantity": "the free-energy barrier at 25 °C, in kJ/mol, as the largest rise from the separate reactants, their complex or an intermediate", "methods_and_checks": ["Each cluster is a free molecule, whose name gives the bond that breaks after a dash, or as atoms 1 and 2 of its SMILES, and one step's rate isn't a film's etch rate. The functionals' values are def2-TZVPD single points by PySCF 2.15.1, in SMD water unless another continuum is named, on B3LYP-D4's structures, which a learned potential proposed, and with B3LYP-D4's vibrations. Any CCSD(T) is Psi4 1.11's DLPNO, with MP2's correction to the basis limit and ωB97M-V's solvation. The separate reactants are the cluster alone, and the etchant with its waters, each at 1 mol/L but for water, which is pure. Every method's barrier is along the path whose top is the lowest found by ωB97M-V, though it may start from a minimum beside that path, and every method's highest free energy is on that same path, which needn't be the lowest by the other methods. These calculations missed their check against measurements. ωB97M-V's barriers are 13 kJ/mol (17%) off on average for molecules in water, and order 49 of 53 clearly different pairs rightly, but its differences are about as far off as the measured ones are large. Against films' etch rates it's 27 kJ/mol (30%) off for Si, Ge and their compounds, and 44 (54%) too low for metals' oxides. It orders only 24 of 35 clear pairs of films rightly, and wrongly makes nitride faster than silica in dilute HF, and Ge slower than Si in H₂O₂."], "members": [{"member": "Si(OH)₃–OSi(OH)₃", "note": "Associative.", "ωB97M-V": 48.5, "PBE0-D3(BJ)": 51.3, "r²SCAN-D4": 45.5, "LC-ωPBE-D3(BJ)": 54.6, "CCSD(T)": 60.5, "ωB97M-V in C-PCM": 49.4}, {"member": "Si(OH)₃–OB(OH)₂", "note": "Associative.", "ωB97M-V": 44.0, "PBE0-D3(BJ)": 46.1, "r²SCAN-D4": 34.2, "LC-ωPBE-D3(BJ)": 54.3, "ωB97M-V in C-PCM": 38.9}, {"member": "Si(OH)₃–OB(OH)₃⁻", "note": "Associative. Its record lists a doubt.", "ωB97M-V": 66.1, "PBE0-D3(BJ)": 66.8, "r²SCAN-D4": 52.9, "LC-ωPBE-D3(BJ)": 73.7, "ωB97M-V in C-PCM": 61.6}, {"member": "Si(OH)₃–OPO(OH)₂", "note": "Associative.", "ωB97M-V": 25.6, "PBE0-D3(BJ)": 35.9, "r²SCAN-D4": 33.3, "LC-ωPBE-D3(BJ)": 30.8, "CCSD(T)": 31.2, "ωB97M-V in C-PCM": 37.1}, {"member": "Si(OH)₃–OAs(OH)₂", "note": "Associative.", "ωB97M-V": 62.0, "PBE0-D3(BJ)": 56.9, "r²SCAN-D4": 45.0, "LC-ωPBE-D3(BJ)": 63.6, "ωB97M-V in C-PCM": 50.1}, {"member": "Si(OH)₃–OGe(OH)₃", "note": "Associative.", "ωB97M-V": 52.3, "PBE0-D3(BJ)": 49.8, "r²SCAN-D4": 44.5, "LC-ωPBE-D3(BJ)": 60.5, "ωB97M-V in C-PCM": 46.6}], "agreement": {"margin": 4.0, "all methods": {"on_each_member's_sign": {"agree": 6, "disagree": 0}, "on_each_pair's_order": {"agree": 9, "disagree": 0, "too_close_to_tell": 6}}, "PBE0-D3(BJ) against ωB97M-V": {"on_each_member's_sign": {"agree": 6, "disagree": 0}, "on_each_pair's_order": {"agree": 13, "disagree": 0, "too_close_to_tell": 2}, "mean_difference": 1.38, "mean_absolute_difference_as_percent_of_the_mean_size": 7.9, "mean_absolute_difference_in_changes_between_members_as_percent_of_their_mean_size": 36.2}, "r²SCAN-D4 against ωB97M-V": {"on_each_member's_sign": {"agree": 6, "disagree": 0}, "on_each_pair's_order": {"agree": 11, "disagree": 0, "too_close_to_tell": 4}, "mean_difference": -7.18, "mean_absolute_difference_as_percent_of_the_mean_size": 19.6, "mean_absolute_difference_in_changes_between_members_as_percent_of_their_mean_size": 60.0}, "LC-ωPBE-D3(BJ) against ωB97M-V": {"on_each_member's_sign": {"agree": 6, "disagree": 0}, "on_each_pair's_order": {"agree": 12, "disagree": 0, "too_close_to_tell": 3}, "mean_difference": 6.5, "mean_absolute_difference_as_percent_of_the_mean_size": 13.1, "mean_absolute_difference_in_changes_between_members_as_percent_of_their_mean_size": 20.7}, "ωB97M-V in C-PCM against ωB97M-V": {"on_each_member's_sign": {"agree": 6, "disagree": 0}, "on_each_pair's_order": {"agree": 11, "disagree": 0, "too_close_to_tell": 4}, "mean_difference": -2.47, "mean_absolute_difference_as_percent_of_the_mean_size": 13.3, "mean_absolute_difference_in_changes_between_members_as_percent_of_their_mean_size": 52.8}, "CCSD(T) against ωB97M-V": {"on_each_member's_sign": {"agree": 2, "disagree": 0}, "on_each_pair's_order": {"agree": 1, "disagree": 0}, "mean_difference": 8.8, "mean_absolute_difference_as_percent_of_the_mean_size": 23.8, "mean_absolute_difference_in_changes_between_members_as_percent_of_their_mean_size": 27.9}}}, {"quantity": "the path's highest free energy above the separate reactants at 25 °C, in kJ/mol", "methods_and_checks": ["Each cluster is a free molecule, whose name gives the bond that breaks after a dash, or as atoms 1 and 2 of its SMILES, and one step's rate isn't a film's etch rate. The functionals' values are def2-TZVPD single points by PySCF 2.15.1, in SMD water unless another continuum is named, on B3LYP-D4's structures, which a learned potential proposed, and with B3LYP-D4's vibrations. Any CCSD(T) is Psi4 1.11's DLPNO, with MP2's correction to the basis limit and ωB97M-V's solvation. The separate reactants are the cluster alone, and the etchant with its waters, each at 1 mol/L but for water, which is pure. Every method's barrier is along the path whose top is the lowest found by ωB97M-V, though it may start from a minimum beside that path, and every method's highest free energy is on that same path, which needn't be the lowest by the other methods. These calculations missed their check against measurements. ωB97M-V's barriers are 13 kJ/mol (17%) off on average for molecules in water, and order 49 of 53 clearly different pairs rightly, but its differences are about as far off as the measured ones are large. Against films' etch rates it's 27 kJ/mol (30%) off for Si, Ge and their compounds, and 44 (54%) too low for metals' oxides. It orders only 24 of 35 clear pairs of films rightly, and wrongly makes nitride faster than silica in dilute HF, and Ge slower than Si in H₂O₂."], "members": [{"member": "Si(OH)₃–OSi(OH)₃", "ωB97M-V": 48.5, "PBE0-D3(BJ)": 44.0, "r²SCAN-D4": 32.7, "LC-ωPBE-D3(BJ)": 54.6, "CCSD(T)": 60.5, "ωB97M-V in C-PCM": 43.9}, {"member": "Si(OH)₃–OB(OH)₂", "ωB97M-V": 44.0, "PBE0-D3(BJ)": 46.1, "r²SCAN-D4": 34.2, "LC-ωPBE-D3(BJ)": 54.3, "ωB97M-V in C-PCM": 38.9}, {"member": "Si(OH)₃–OB(OH)₃⁻", "ωB97M-V": 66.1, "PBE0-D3(BJ)": 66.8, "r²SCAN-D4": 51.6, "LC-ωPBE-D3(BJ)": 73.7, "ωB97M-V in C-PCM": 61.6}, {"member": "Si(OH)₃–OPO(OH)₂", "ωB97M-V": 13.1, "PBE0-D3(BJ)": 5.0, "r²SCAN-D4": -4.3, "LC-ωPBE-D3(BJ)": 15.8, "CCSD(T)": 24.8, "ωB97M-V in C-PCM": 3.9}, {"member": "Si(OH)₃–OAs(OH)₂", "ωB97M-V": 62.0, "PBE0-D3(BJ)": 56.9, "r²SCAN-D4": 45.0, "LC-ωPBE-D3(BJ)": 63.6, "ωB97M-V in C-PCM": 50.1}, {"member": "Si(OH)₃–OGe(OH)₃", "ωB97M-V": 52.3, "PBE0-D3(BJ)": 49.8, "r²SCAN-D4": 37.5, "LC-ωPBE-D3(BJ)": 60.5, "ωB97M-V in C-PCM": 46.6}], "agreement": {"margin": 4.0, "all methods": {"on_each_member's_sign": {"agree": 5, "disagree": 1}, "on_each_pair's_order": {"agree": 11, "disagree": 0, "too_close_to_tell": 4}}, "PBE0-D3(BJ) against ωB97M-V": {"on_each_member's_sign": {"agree": 6, "disagree": 0}, "on_each_pair's_order": {"agree": 12, "disagree": 0, "too_close_to_tell": 3}, "mean_difference": -2.9, "mean_absolute_difference_as_percent_of_the_mean_size": 8.0, "mean_absolute_difference_in_changes_between_members_as_percent_of_their_mean_size": 21.8}, "r²SCAN-D4 against ωB97M-V": {"on_each_member's_sign": {"agree": 5, "disagree": 1}, "on_each_pair's_order": {"agree": 12, "disagree": 0, "too_close_to_tell": 3}, "mean_difference": -14.9, "mean_absolute_difference_as_percent_of_the_mean_size": 31.2, "mean_absolute_difference_in_changes_between_members_as_percent_of_their_mean_size": 14.4}, "LC-ωPBE-D3(BJ) against ωB97M-V": {"on_each_member's_sign": {"agree": 6, "disagree": 0}, "on_each_pair's_order": {"agree": 12, "disagree": 0, "too_close_to_tell": 3}, "mean_difference": 6.08, "mean_absolute_difference_as_percent_of_the_mean_size": 12.8, "mean_absolute_difference_in_changes_between_members_as_percent_of_their_mean_size": 19.1}, "ωB97M-V in C-PCM against ωB97M-V": {"on_each_member's_sign": {"agree": 5, "disagree": 0, "too_close_to_tell": 1}, "on_each_pair's_order": {"agree": 13, "disagree": 0, "too_close_to_tell": 2}, "mean_difference": -6.83, "mean_absolute_difference_as_percent_of_the_mean_size": 14.3, "mean_absolute_difference_in_changes_between_members_as_percent_of_their_mean_size": 15.9}, "CCSD(T) against ωB97M-V": {"on_each_member's_sign": {"agree": 2, "disagree": 0}, "on_each_pair's_order": {"agree": 1, "disagree": 0}, "mean_difference": 11.9, "mean_absolute_difference_as_percent_of_the_mean_size": 38.5, "mean_absolute_difference_in_changes_between_members_as_percent_of_their_mean_size": 0.8}}}]}